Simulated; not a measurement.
{"film": "amorphous In–Ga–Zn oxide (In:Ga:Zn = 1:3:6)", "defect": "one H in an oxygen vacancy", "series": "Single H atoms in oxygen vacancies in amorphous In–Ga–Zn oxide (In:Ga:Zn = 1:3:6), from site to site", "method": "Plane-wave PAW DFT in our DFT code, at the one k-point (¼, ¼, ¼) and at the film's own fixed lattice. r²SCAN found the structures, with the middle of a smooth cutoff at 330 eV in the searches and then at 540 eV. HSE06, DD-PBE0 and HISS are single points at those structures, at 510 eV. DD-PBE0 has 1/ε∞ = 0.288 of exact exchange, by the film's calculated ε∞, and HISS is a double range-separated hybrid. An even number of electrons was relaxed without spin, and then tested for a lower magnetic state in r²SCAN, but in the hybrids only at saddles with a narrow gap. \"HSE06, relaxed\" is no single point, but has each structure converged again in HSE06. At each charge DFT relaxed starting structures about the site, and for a full shell that stayed there a learned potential proposed more. The lowest form at the site was taken, which needn't be the lowest in the cell. Where hops were searched, it then settled, step by step, into any lower minimum that it reaches with its electrons kept, either over less than 0.2 eV or, if that minimum is no hop away, by a way no higher than its lowest hop. Values are for the settled form unless they say otherwise. Only forms with the H on metal were searched, and a hydroxyl beside trapped electrons may lie lower. Further electrons count as the defect's if a metal within 4.2 Å of the H has a good share of them, so their trap may be a new bond beside it. Some starts at −1 moved metals or an O by 1 to 3 Å to make room for one, and how fast such a form arises is unknown. The learned potential followed up only the first round of those starts, and only where that gave a new or lower form. A hop moves an O or H by over 1.5 Å to another site, or changes what an H is bonded to. It keeps any trapped electrons at every minimum and saddle on its way, and in r²SCAN has a barrier back of at least 0.15 eV. Its barrier is r²SCAN's highest saddle over the start, with no zero-point energy or correction for images. Where it has several, those within 0.1 eV of that one were tested too, and some lower ones, as where its prefactor is large. Its rate adds the waiting time over any of them that lengthens the wait by a quarter or more in some method. An untested one may still be the slowest. A rate is along that one way, and counts no time in any minimum but the start. A hop's end may fall further. A single hop may be undone, so these aren't the activation energies of diffusion. Climbing-image nudged elastic bands (NEBs) ran towards the likeliest neighbouring minima. A saddle was sought at each hump, and any that converged was relaxed down both sides, until saddles, or NEBs with no hump, joined the two ends, or a few rounds had run. The lowest hops found are given, with each sort of end in turn. Rates are from harmonic transition-state theory with quantum modes and no thermal expansion, times Skodje and Truhlar's tunnelling factor for a parabolic barrier. A prefactor is one saddle's rate divided by exp(−barrier/kT), so it includes the zero-point energy, which the barrier leaves out. Every method's rate has r²SCAN's prefactor, in which any other mode within 15 cm⁻¹ of zero counts as 15. The modes are the whole cell's, at the lower cutoff. Structures and charges are r²SCAN's. In, Ga and Zn count as bonded to O within 2.65, 2.35 and 2.5 Å, and to H within 2.45, 2.2 and 2.25. A bond to O is broken or made if it passes that by 0.15 Å on both sides. Coordinates are in Å from the O, the vacant site, the H or the middle of two H.", "film's_making": "The film is modelled by 8 cubic, periodic and stoichiometric cells of 154 atoms, with no surface and no hydrogen of their own. A learned potential cooled each from a melt, at 10 K/ps from 1,900 to 700 K, at no pressure. r²SCAN relaxed the cells to zero pressure, though a cube keeps a shear stress of about 1 GPa, and aged them: it put a vacancy (neutral, and +2) or a proton at each O, or a hydride beside each metal atom, relaxed, undid that and relaxed again, and kept any form that was over 0.04 eV lower with no O–O or metal–metal bond. A wider search can still find lower ones. A sputtered or ALD film isn't made so, and its structure may differ.", "known_errors": "At 34 sites r²SCAN's search was repeated with twice the effort and another seed. Of their 50 lowest barriers, 37 stayed within 0.05 eV. The rest moved by a median of 24%, and three several-fold, mostly as the defect began in another form. At the full cutoff and with opposite finite differences, 12 hops' r²SCAN prefactors moved by 0.08 of a decade (root mean square; 20%), but the harmonic approximation itself wasn't tested. Converged again in cells eight times as large, in r²SCAN at the lower cutoff, 61 barriers moved by 0.10 eV (root mean square; 12% of their mean), and most where the defect rearranges the film widely. Nine more had saddles whose filled level lay over r²SCAN's conduction edge or within 0.3 eV of it, and at least four of those ionised. Even with their electrons kept at the defect, the nine fell by 25% on average (17% in HSE06 at those structures), and two by over 75%. At the same structures, 31 r²SCAN barriers differed in VASP by 0.05 eV (root mean square; 6%). Against the RPA at the same structures, 36 barriers of defects with H were on average 12% lower in r²SCAN, and 7 to 8% in HSE06 and DD-PBE0, while HISS's scattered by 12%. For 24 of bare vacancies, the root mean square difference was 5% in HSE06 and DD-PBE0, 10% in r²SCAN and 14% in HISS.", "lab_check": "We found no measured barrier or rate that is known to be this defect's, so these values are unchecked. Models of films' anneals and transistors' drift that were built on like calculations have missed their tests against measurements.", "cell": {"atoms": "In7 Ga21 Zn42 O84", "side_Å": 12.36, "film's_density_g/cm³": 5.44}, "site": "cell 5, site 106 (GaZn3), an O that was chosen at random, apart from its cell's others", "charges": [{"charge": "+1", "start": {"vacant_O_site_in_the_perfect_film": {"its_metals_(and_how_many_O_each_has)": "Ga at 1.83 Å (4 O), Zn at 1.94 Å (4 O), Zn at 1.94 Å (4 O), Zn at 2.40 Å (5 O)", "Bader_charge_e": -1.3, "electron's_potential_energy_over_the_mean_at_O_eV": -0.02}, "hydrogen_is": "H on metal", "hydrogen": [{"nearest_O_Å": 2.658, "its_metals": "Ga at 1.62 Å (3 O), Zn at 1.77 Å (3 O)", "Bader_charge_e": -0.45}]}, "search": "36 relaxations at neighbouring places, 25 NEBs and 31 saddles", "hops": [{"hop": "from H on metal to a hydroxyl", "saddles_on_the_way": 1, "H_moves_Å": [2.14], "film's_change": {"furthest_move": "Zn by 0.31 Å"}, "saddle": {"its_unstable_mode_moves_most": "H", "hydrogen": [{"nearest_O_Å": 1.448, "next_O_Å": 2.75, "between_those_O_Å": 3.0, "nearest_O's_metals": "Ga at 1.89 Å (4 O), Zn at 2.15 Å (4 O), In at 2.22 Å (5 O)", "its_metals": "Zn at 1.95 Å (3 O), Ga at 2.15 Å (3 O)", "Bader_charge_e": 0.06}], "atoms_within_3.5_Å_of_the_moving_H_xyz": "H 0.00 0.00 0.00; O 1.41 -0.24 -0.24; Zn -1.14 -1.31 0.89; Ga -1.92 0.96 -0.05; Zn 0.33 2.57 0.17; Ga 1.45 -2.08 -0.69; O 0.85 1.73 1.96; O -1.11 2.26 -1.20; O 0.05 -2.78 0.23; In 2.33 0.28 1.71; O -0.90 -0.52 -2.79; Zn -0.65 0.97 2.96; Zn 2.35 0.08 -2.15; O -1.10 -1.04 2.82; O -2.41 -2.15 -0.44; O 1.21 1.44 -2.84; Zn -0.95 1.41 -3.03; O -3.37 0.17 -0.89", "imaginary_wavenumber_cm⁻¹": 1358}, "end": {"hydrogen_is": "a hydroxyl", "hydrogen": [{"nearest_O_Å": 0.976, "next_O_Å": 2.61, "between_those_O_Å": 2.98, "nearest_O's_metals": "Ga at 1.95 Å (4 O), Zn at 2.13 Å (4 O), In at 2.34 Å (5 O)", "Bader_charge_e": 0.58}], "trapped_electrons": {"of_the_highest_filled_level": "Ga with 3 O has 19% (and gains 0.75 e), Zn with 3 O has 15% (and gains 0.39 e)", "closest_of_those_metals": "Ga–Zn at 2.48 Å, against 3.18 in the perfect film"}}, "end_over_the_start_eV": {"r²SCAN": 0.3, "HSE06": 0.26, "DD-PBE0": 0.3, "HISS": 0.43, "HSE06, relaxed": 0.26}, "barrier_eV": {"r²SCAN": 1.3, "HSE06": 1.38, "DD-PBE0": 1.45, "HISS": 1.65, "HSE06, relaxed": 1.38}, "barrier's_range_across_methods": {"eV": 0.36, "percent_of_their_mean": 25}, "zero-point_change_eV": -0.11, "rates": {"100 °C": {"prefactor_THz": 2000.0, "log10_of_the_rate_per_second": {"r²SCAN": -2.2, "HSE06": -3.3, "DD-PBE0": -4.2, "HISS": -7.0, "HSE06, relaxed": -3.3}, "range_in_decades": 4.8, "H's_rate_over_D's": 5.7}, "250 °C": {"prefactor_THz": 410.0, "log10_of_the_rate_per_second": {"r²SCAN": 2.1, "HSE06": 1.3, "DD-PBE0": 0.7, "HISS": -1.3, "HSE06, relaxed": 1.3}, "range_in_decades": 3.4, "H's_rate_over_D's": 2.6}, "400 °C": {"prefactor_THz": 230.0, "log10_of_the_rate_per_second": {"r²SCAN": 4.7, "HSE06": 4.0, "DD-PBE0": 3.5, "HISS": 2.0, "HSE06, relaxed": 4.0}, "range_in_decades": 2.7, "H's_rate_over_D's": 2.0}}}, {"hop": "from H on metal to a hydroxyl", "saddles_on_the_way": 1, "H_moves_Å": [2.49], "film's_change": {"furthest_move": "Zn by 0.35 Å"}, "saddle": {"its_unstable_mode_moves_most": "H", "hydrogen": [{"nearest_O_Å": 1.447, "next_O_Å": 2.54, "between_those_O_Å": 3.06, "nearest_O's_metals": "Ga at 1.85 Å (4 O), Zn at 2.05 Å (4 O), Zn at 2.09 Å (5 O)", "its_metals": "Ga at 1.89 Å (3 O), Zn at 2.02 Å (3 O)", "Bader_charge_e": 0.07}], "atoms_within_3.5_Å_of_the_moving_H_xyz": "H 0.00 0.00 0.00; O 0.01 -0.31 -1.41; Ga -1.17 1.21 0.84; Zn -0.26 -1.01 1.73; Ga -1.18 -1.71 -1.27; O -0.29 2.51 -0.26; O -1.62 -1.98 0.54; O -2.64 0.38 0.05; Zn -0.17 1.65 -2.11; O 2.75 -0.06 0.65; O 0.95 -2.48 1.14; Ga 2.41 -1.82 0.27; Zn 1.16 2.76 1.10; O 2.05 1.59 -1.90; Zn 1.36 -0.70 -2.90; O 2.58 -1.68 -1.60", "imaginary_wavenumber_cm⁻¹": 1311}, "end": {"hydrogen_is": "a hydroxyl", "hydrogen": [{"nearest_O_Å": 0.974, "next_O_Å": 2.44, "between_those_O_Å": 2.76, "nearest_O's_metals": "Ga at 1.90 Å (4 O), Zn at 2.06 Å (4 O), Zn at 2.18 Å (5 O)", "Bader_charge_e": 0.59}], "trapped_electrons": {"of_the_highest_filled_level": "Ga with 3 O has 19% (and gains 0.75 e), Zn with 3 O has 16% (and gains 0.40 e)", "closest_of_those_metals": "Ga–Zn at 2.47 Å, against 3.18 in the perfect film"}}, "end_over_the_start_eV": {"r²SCAN": 0.28, "HSE06": 0.24, "DD-PBE0": 0.28, "HISS": 0.41, "HSE06, relaxed": 0.24}, "barrier_eV": {"r²SCAN": 1.46, "HSE06": 1.56, "DD-PBE0": 1.63, "HISS": 1.85, "HSE06, relaxed": 1.56}, "barrier's_range_across_methods": {"eV": 0.38, "percent_of_their_mean": 24}, "zero-point_change_eV": -0.11, "rates": {"100 °C": {"prefactor_THz": 690.0, "log10_of_the_rate_per_second": {"r²SCAN": -4.9, "HSE06": -6.2, "DD-PBE0": -7.2, "HISS": -10.1, "HSE06, relaxed": -6.2}, "range_in_decades": 5.2, "H's_rate_over_D's": 4.7}, "250 °C": {"prefactor_THz": 170.0, "log10_of_the_rate_per_second": {"r²SCAN": 0.1, "HSE06": -0.8, "DD-PBE0": -1.5, "HISS": -3.6, "HSE06, relaxed": -0.8}, "range_in_decades": 3.7, "H's_rate_over_D's": 2.4}, "400 °C": {"prefactor_THz": 97.0, "log10_of_the_rate_per_second": {"r²SCAN": 3.0, "HSE06": 2.3, "DD-PBE0": 1.8, "HISS": 0.2, "HSE06, relaxed": 2.3}, "range_in_decades": 2.9, "H's_rate_over_D's": 1.9}}}, {"hop": "H moves among the metals", "saddles_on_the_way": 1, "H_moves_Å": [3.39], "film's_change": {"furthest_move": "O by 0.62 Å", "move_over_0.5_Å": "2 O and 1 Ga", "bonds_broken": "1 Zn–O", "bonds_made": "1 Ga–O"}, "saddle": {"its_unstable_mode_moves_most": "H", "hydrogen": [{"nearest_O_Å": 2.514, "its_metals": "Zn at 1.69 Å (3 O), Zn at 2.19 Å (4 O)", "Bader_charge_e": -0.44}], "atoms_within_3.5_Å_of_the_moving_H_xyz": "H 0.00 0.00 0.00; Zn -1.44 0.10 -0.88; Zn -0.74 -1.40 1.51; O -2.14 1.17 0.59; O 0.59 -0.27 2.48; O -0.46 -1.18 -2.25; In 1.65 2.00 -0.36; Zn 2.07 -0.94 1.35; O 1.03 -2.47 0.68; O 2.86 0.33 0.05; Zn 0.65 -2.53 -1.26; Ga 0.99 -0.27 -2.82; O 1.16 1.50 -2.36; Zn -1.43 2.94 0.83; O 2.26 -1.43 -2.12; Zn 0.54 1.60 3.00", "imaginary_wavenumber_cm⁻¹": 379}, "end": {"hydrogen_is": "H on metal", "hydrogen": [{"nearest_O_Å": 2.423, "its_metals": "Zn at 1.63 Å (3 O), Zn at 1.71 Å (3 O)", "Bader_charge_e": -0.42}]}, "end_over_the_start_eV": {"r²SCAN": 1.65, "HSE06": 1.66, "DD-PBE0": 1.66, "HISS": 1.7, "HSE06, relaxed": 1.66}, "barrier_eV": {"r²SCAN": 1.82, "HSE06": 1.84, "DD-PBE0": 1.85, "HISS": 1.95, "HSE06, relaxed": 1.84}, "barrier's_range_across_methods": {"eV": 0.13, "percent_of_their_mean": 7}, "zero-point_change_eV": -0.04, "rates": {"100 °C": {"prefactor_THz": 18.0, "log10_of_the_rate_per_second": {"r²SCAN": -11.3, "HSE06": -11.6, "DD-PBE0": -11.7, "HISS": -13.1, "HSE06, relaxed": -11.5}, "range_in_decades": 1.8, "H's_rate_over_D's": 2.0}, "250 °C": {"prefactor_THz": 13.0, "log10_of_the_rate_per_second": {"r²SCAN": -4.4, "HSE06": -4.6, "DD-PBE0": -4.7, "HISS": -5.7, "HSE06, relaxed": -4.6}, "range_in_decades": 1.3, "H's_rate_over_D's": 1.6}, "400 °C": {"prefactor_THz": 11.0, "log10_of_the_rate_per_second": {"r²SCAN": -0.6, "HSE06": -0.7, "DD-PBE0": -0.8, "HISS": -1.5, "HSE06, relaxed": -0.7}, "range_in_decades": 1.0, "H's_rate_over_D's": 1.5}}}]}], "note_on_the_runs": "A run of rough relaxations has up to four, with the time of all and the steps of the longest.", "run_times": ["rough r²SCAN relaxations of a search, in our DFT code, 9 runs (154 atoms): 302 to 491 s each on 8 vCPUs (AMD EPYC, Intel Xeon).", "rough r²SCAN bands, with their saddles and descents, in our DFT code, 25 runs (154 atoms): 230 to 1,695 s each on 8 vCPUs (AMD EPYC).", "r²SCAN saddle search and single point, in our DFT code, 3 runs (154 atoms): 239 to 270 s each on 8 vCPUs (AMD EPYC).", "single points in HSE06, DD-PBE0, HISS, with the search for lower states, in our DFT code, 6 runs (154 atoms): 34 to 58 s each on one H200.", "HSE06 saddle search and single point, in our DFT code, 3 runs (154 atoms): 22 to 29 s each on one H200.", "r²SCAN relaxation and single point, in our DFT code, 3 runs (154 atoms): 187 to 265 s each on 8 vCPUs (AMD EPYC).", "HSE06 relaxation and single point, in our DFT code, 3 runs (154 atoms): 19 to 37 s each on one H200.", "the whole cell's rough r²SCAN force constants, by finite differences, in our DFT code, 4 runs (154 atoms): 129 to 142 s each on one H200."]}